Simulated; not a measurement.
{"series": "The cleavage of cubic perovskite crystals on (1 1 1)", "what_changes": "the crystal", "about": "These values are gathered from the members' own records, and the series may have further members that aren't given here. A pair of members is compared in the methods that have both. The methods disagree on it if two put it in opposite orders, each by more than any stated margin, and it's otherwise too close to tell if one is within that margin. Signs are counted likewise. A percentage is null where the mean size is within the margin. Agreement between methods doesn't show that they're right.", "quantities": [{"quantity": "the lowest relaxed work of separation, in J/m²", "methods_and_checks": ["The work of separation is the energy to part the crystal at a cut, per unit area, and so is the sum of the two new faces' energies. The rigid one moves the two sides apart with no atom relaxed, and the traction is its slope with the opening. r²SCAN relaxed a member in VASP 6.6.1 (a patched build), and any other functional is a single point on its structures, strained to its own lattice but for HSE06 and r²SCAN+rVV10. On the cases calculated so far, the main method missed its check against published measurements, most of them taken from abstracts or at second hand: Griffith's toughness was off by 31% (0.18 MPa√m) at the median of 37 measured planes of brittle crystals, and too low in 25, and the order was right in 92% of the pairs whose measurements differ by over 30%. The plane of lowest toughness was one that is seen to cleave most readily in 36 of 47 crystals."], "members": [{"member": "KTaO3", "note": "From either of two starts, a single point for PBEsol's value kept under half the moments of the state that it repeats, so it may be another magnetic state's. The narrow slab's relaxation reaches its held middle, whose bonds changed by up to 5.5% and whose forces reach 5.9 eV/Å. So a thicker slab may give a lower work. Atoms over 2 Å below the narrow slab's faces moved by up to 2.1 Å, which in a metastable crystal may begin another phase. Part of the gain would then be the crystal's, and grow with the slab's thickness. The cut's two faces differ, and charge or a field can pass between them through so thin a slab. The work may then depend on its thickness. The rigid cut has no gap, as is usual for a polar cut, whose work may be much lower with a stepped cut in a larger cell than was searched. The wider slab's relaxation reaches its held middle, whose bonds changed by up to 2.6% and whose forces reach 0.8 eV/Å. So a thicker slab may give a lower work.", "r2SCAN": 2.76, "PBEsol": 2.6, "r2SCAN+rVV10": 3.23, "HSE06": 2.3}, {"member": "SrTiO3", "note": "In r²SCAN this structure is unstable, or nearly so, even with no load: its lowest phonon is 2.88i THz at Γ, and its stiffness's least eigenvalue 123 GPa. So the values are those of a crystal that may distort only as far as its cell and symmetry allow. The narrow slab's relaxation reaches its held middle, whose bonds changed by up to 7.5% and whose forces reach 0.6 eV/Å. So a thicker slab may give a lower work. The cut's two faces differ, and charge or a field can pass between them through so thin a slab. The work may then depend on its thickness. The wider slab's relaxation reaches its held middle, whose bonds changed by up to 3.5% and whose forces reach 0.5 eV/Å. So a thicker slab may give a lower work.", "r2SCAN": 2.81, "PBEsol": 2.62, "r2SCAN+rVV10": 3.28, "HSE06": 2.46}, {"member": "BaZrO3", "note": "The narrow slab's relaxation reaches its held middle, whose bonds changed by up to 6.6% and whose forces reach 0.4 eV/Å. So a thicker slab may give a lower work. The cut's two faces differ, and charge or a field can pass between them through so thin a slab. The work may then depend on its thickness.", "r2SCAN": 3.15, "PBEsol": 2.95, "r2SCAN+rVV10": 3.58, "HSE06": 2.86}, {"member": "BaSnO3", "note": "The narrow slab's relaxation reaches its held middle, whose bonds changed by up to 7.6% and whose forces reach 0.6 eV/Å. So a thicker slab may give a lower work. The cut's two faces differ, and charge or a field can pass between them through so thin a slab. The work may then depend on its thickness. The rigid cut has no gap, as is usual for a polar cut, whose work may be much lower with a stepped cut in a larger cell than was searched. A relaxation ended before it had converged.", "r2SCAN": 3.07, "PBEsol": 2.82, "r2SCAN+rVV10": 3.56, "HSE06": 2.76}], "agreement": {"margin": 0.03, "all methods": {"on_each_member's_sign": {"agree": 4, "disagree": 0}, "on_each_pair's_order": {"agree": 4, "disagree": 0, "too_close_to_tell": 2}}, "PBEsol against r2SCAN": {"on_each_member's_sign": {"agree": 4, "disagree": 0}, "on_each_pair's_order": {"agree": 5, "disagree": 0, "too_close_to_tell": 1}, "mean_difference": -0.2, "mean_absolute_difference_as_percent_of_the_mean_size": 6.8, "mean_absolute_difference_in_changes_between_members_as_percent_of_their_mean_size": 19.6}, "r2SCAN+rVV10 against r2SCAN": {"on_each_member's_sign": {"agree": 4, "disagree": 0}, "on_each_pair's_order": {"agree": 5, "disagree": 0, "too_close_to_tell": 1}, "mean_difference": 0.465, "mean_absolute_difference_as_percent_of_the_mean_size": 15.8, "mean_absolute_difference_in_changes_between_members_as_percent_of_their_mean_size": 12.6}, "HSE06 against r2SCAN": {"on_each_member's_sign": {"agree": 4, "disagree": 0}, "on_each_pair's_order": {"agree": 6, "disagree": 0}, "mean_difference": -0.353, "mean_absolute_difference_as_percent_of_the_mean_size": 12.0, "mean_absolute_difference_in_changes_between_members_as_percent_of_their_mean_size": 38.5}}}, {"quantity": "the rigid work of separation, in J/m²", "methods_and_checks": ["The work of separation is the energy to part the crystal at a cut, per unit area, and so is the sum of the two new faces' energies. The rigid one moves the two sides apart with no atom relaxed, and the traction is its slope with the opening. r²SCAN relaxed a member in VASP 6.6.1 (a patched build), and any other functional is a single point on its structures, strained to its own lattice but for HSE06 and r²SCAN+rVV10. On the cases calculated so far, the main method missed its check against published measurements, most of them taken from abstracts or at second hand: Griffith's toughness was off by 31% (0.18 MPa√m) at the median of 37 measured planes of brittle crystals, and too low in 25, and the order was right in 92% of the pairs whose measurements differ by over 30%. The plane of lowest toughness was one that is seen to cleave most readily in 36 of 47 crystals."], "members": [{"member": "KTaO3", "note": "From either of two starts, a single point for PBEsol's value kept under half the moments of the state that it repeats, so it may be another magnetic state's. The narrow slab's relaxation reaches its held middle, whose bonds changed by up to 5.5% and whose forces reach 5.9 eV/Å. So a thicker slab may give a lower work. Atoms over 2 Å below the narrow slab's faces moved by up to 2.1 Å, which in a metastable crystal may begin another phase. Part of the gain would then be the crystal's, and grow with the slab's thickness. The cut's two faces differ, and charge or a field can pass between them through so thin a slab. The work may then depend on its thickness. The rigid cut has no gap, as is usual for a polar cut, whose work may be much lower with a stepped cut in a larger cell than was searched. The wider slab's relaxation reaches its held middle, whose bonds changed by up to 2.6% and whose forces reach 0.8 eV/Å. So a thicker slab may give a lower work.", "r2SCAN": 6.1, "PBEsol": 5.7, "r2SCAN+rVV10": 6.52}, {"member": "SrTiO3", "note": "In r²SCAN this structure is unstable, or nearly so, even with no load: its lowest phonon is 2.88i THz at Γ, and its stiffness's least eigenvalue 123 GPa. So the values are those of a crystal that may distort only as far as its cell and symmetry allow. The narrow slab's relaxation reaches its held middle, whose bonds changed by up to 7.5% and whose forces reach 0.6 eV/Å. So a thicker slab may give a lower work. The cut's two faces differ, and charge or a field can pass between them through so thin a slab. The work may then depend on its thickness. The wider slab's relaxation reaches its held middle, whose bonds changed by up to 3.5% and whose forces reach 0.5 eV/Å. So a thicker slab may give a lower work.", "r2SCAN": 5.47, "PBEsol": 5.15, "r2SCAN+rVV10": 5.92}, {"member": "BaZrO3", "note": "The narrow slab's relaxation reaches its held middle, whose bonds changed by up to 6.6% and whose forces reach 0.4 eV/Å. So a thicker slab may give a lower work. The cut's two faces differ, and charge or a field can pass between them through so thin a slab. The work may then depend on its thickness.", "r2SCAN": 5.24, "PBEsol": 4.98, "r2SCAN+rVV10": 5.65}, {"member": "BaSnO3", "note": "The narrow slab's relaxation reaches its held middle, whose bonds changed by up to 7.6% and whose forces reach 0.6 eV/Å. So a thicker slab may give a lower work. The cut's two faces differ, and charge or a field can pass between them through so thin a slab. The work may then depend on its thickness. The rigid cut has no gap, as is usual for a polar cut, whose work may be much lower with a stepped cut in a larger cell than was searched. A relaxation ended before it had converged.", "r2SCAN": 4.45, "PBEsol": 4.13, "r2SCAN+rVV10": 4.91}], "agreement": {"margin": 0.03, "all methods": {"on_each_member's_sign": {"agree": 4, "disagree": 0}, "on_each_pair's_order": {"agree": 6, "disagree": 0}}, "PBEsol against r2SCAN": {"on_each_member's_sign": {"agree": 4, "disagree": 0}, "on_each_pair's_order": {"agree": 6, "disagree": 0}, "mean_difference": -0.325, "mean_absolute_difference_as_percent_of_the_mean_size": 6.1, "mean_absolute_difference_in_changes_between_members_as_percent_of_their_mean_size": 8.1}, "r2SCAN+rVV10 against r2SCAN": {"on_each_member's_sign": {"agree": 4, "disagree": 0}, "on_each_pair's_order": {"agree": 6, "disagree": 0}, "mean_difference": 0.435, "mean_absolute_difference_as_percent_of_the_mean_size": 8.2, "mean_absolute_difference_in_changes_between_members_as_percent_of_their_mean_size": 3.5}}}, {"quantity": "the peak of the rigid traction, in GPa", "methods_and_checks": ["The work of separation is the energy to part the crystal at a cut, per unit area, and so is the sum of the two new faces' energies. The rigid one moves the two sides apart with no atom relaxed, and the traction is its slope with the opening. r²SCAN relaxed a member in VASP 6.6.1 (a patched build), and any other functional is a single point on its structures, strained to its own lattice but for HSE06 and r²SCAN+rVV10. On the cases calculated so far, the main method missed its check against published measurements, most of them taken from abstracts or at second hand: Griffith's toughness was off by 31% (0.18 MPa√m) at the median of 37 measured planes of brittle crystals, and too low in 25, and the order was right in 92% of the pairs whose measurements differ by over 30%. The plane of lowest toughness was one that is seen to cleave most readily in 36 of 47 crystals."], "members": [{"member": "KTaO3", "note": "From either of two starts, a single point for PBEsol's value kept under half the moments of the state that it repeats, so it may be another magnetic state's. The narrow slab's relaxation reaches its held middle, whose bonds changed by up to 5.5% and whose forces reach 5.9 eV/Å. So a thicker slab may give a lower work. Atoms over 2 Å below the narrow slab's faces moved by up to 2.1 Å, which in a metastable crystal may begin another phase. Part of the gain would then be the crystal's, and grow with the slab's thickness. The cut's two faces differ, and charge or a field can pass between them through so thin a slab. The work may then depend on its thickness. The rigid cut has no gap, as is usual for a polar cut, whose work may be much lower with a stepped cut in a larger cell than was searched. The wider slab's relaxation reaches its held middle, whose bonds changed by up to 2.6% and whose forces reach 0.8 eV/Å. So a thicker slab may give a lower work.", "r2SCAN": 40.9, "PBEsol": 38.7, "r2SCAN+rVV10": 42.1}, {"member": "SrTiO3", "note": "In r²SCAN this structure is unstable, or nearly so, even with no load: its lowest phonon is 2.88i THz at Γ, and its stiffness's least eigenvalue 123 GPa. So the values are those of a crystal that may distort only as far as its cell and symmetry allow. The narrow slab's relaxation reaches its held middle, whose bonds changed by up to 7.5% and whose forces reach 0.6 eV/Å. So a thicker slab may give a lower work. The cut's two faces differ, and charge or a field can pass between them through so thin a slab. The work may then depend on its thickness. The wider slab's relaxation reaches its held middle, whose bonds changed by up to 3.5% and whose forces reach 0.5 eV/Å. So a thicker slab may give a lower work.", "r2SCAN": 35.2, "PBEsol": 33.8, "r2SCAN+rVV10": 36.7}, {"member": "BaZrO3", "note": "The narrow slab's relaxation reaches its held middle, whose bonds changed by up to 6.6% and whose forces reach 0.4 eV/Å. So a thicker slab may give a lower work. The cut's two faces differ, and charge or a field can pass between them through so thin a slab. The work may then depend on its thickness.", "r2SCAN": 31.5, "PBEsol": 30.5, "r2SCAN+rVV10": 32.8}, {"member": "BaSnO3", "note": "The narrow slab's relaxation reaches its held middle, whose bonds changed by up to 7.6% and whose forces reach 0.6 eV/Å. So a thicker slab may give a lower work. The cut's two faces differ, and charge or a field can pass between them through so thin a slab. The work may then depend on its thickness. The rigid cut has no gap, as is usual for a polar cut, whose work may be much lower with a stepped cut in a larger cell than was searched. A relaxation ended before it had converged.", "r2SCAN": 28.1, "PBEsol": 25.8, "r2SCAN+rVV10": 29.4}], "agreement": {"margin": 0.3, "all methods": {"on_each_member's_sign": {"agree": 4, "disagree": 0}, "on_each_pair's_order": {"agree": 6, "disagree": 0}}, "PBEsol against r2SCAN": {"on_each_member's_sign": {"agree": 4, "disagree": 0}, "on_each_pair's_order": {"agree": 6, "disagree": 0}, "mean_difference": -1.73, "mean_absolute_difference_as_percent_of_the_mean_size": 5.1, "mean_absolute_difference_in_changes_between_members_as_percent_of_their_mean_size": 11.2}, "r2SCAN+rVV10 against r2SCAN": {"on_each_member's_sign": {"agree": 4, "disagree": 0}, "on_each_pair's_order": {"agree": 6, "disagree": 0}, "mean_difference": 1.32, "mean_absolute_difference_as_percent_of_the_mean_size": 3.9, "mean_absolute_difference_in_changes_between_members_as_percent_of_their_mean_size": 2.1}}}, {"quantity": "Griffith's toughness at its least, in MPa√m", "methods_and_checks": ["The work of separation is the energy to part the crystal at a cut, per unit area, and so is the sum of the two new faces' energies. The rigid one moves the two sides apart with no atom relaxed, and the traction is its slope with the opening. r²SCAN relaxed a member in VASP 6.6.1 (a patched build), and any other functional is a single point on its structures, strained to its own lattice but for HSE06 and r²SCAN+rVV10. On the cases calculated so far, the main method missed its check against published measurements, most of them taken from abstracts or at second hand: Griffith's toughness was off by 31% (0.18 MPa√m) at the median of 37 measured planes of brittle crystals, and too low in 25, and the order was right in 92% of the pairs whose measurements differ by over 30%. The plane of lowest toughness was one that is seen to cleave most readily in 36 of 47 crystals."], "members": [{"member": "KTaO3", "note": "From either of two starts, a single point for PBEsol's value kept under half the moments of the state that it repeats, so it may be another magnetic state's. The narrow slab's relaxation reaches its held middle, whose bonds changed by up to 5.5% and whose forces reach 5.9 eV/Å. So a thicker slab may give a lower work. Atoms over 2 Å below the narrow slab's faces moved by up to 2.1 Å, which in a metastable crystal may begin another phase. Part of the gain would then be the crystal's, and grow with the slab's thickness. The cut's two faces differ, and charge or a field can pass between them through so thin a slab. The work may then depend on its thickness. The rigid cut has no gap, as is usual for a polar cut, whose work may be much lower with a stepped cut in a larger cell than was searched. The wider slab's relaxation reaches its held middle, whose bonds changed by up to 2.6% and whose forces reach 0.8 eV/Å. So a thicker slab may give a lower work.", "r2SCAN": 0.97}, {"member": "BaZrO3", "note": "The narrow slab's relaxation reaches its held middle, whose bonds changed by up to 6.6% and whose forces reach 0.4 eV/Å. So a thicker slab may give a lower work. The cut's two faces differ, and charge or a field can pass between them through so thin a slab. The work may then depend on its thickness.", "r2SCAN": 0.91}, {"member": "BaSnO3", "note": "The narrow slab's relaxation reaches its held middle, whose bonds changed by up to 7.6% and whose forces reach 0.6 eV/Å. So a thicker slab may give a lower work. The cut's two faces differ, and charge or a field can pass between them through so thin a slab. The work may then depend on its thickness. The rigid cut has no gap, as is usual for a polar cut, whose work may be much lower with a stepped cut in a larger cell than was searched. A relaxation ended before it had converged.", "r2SCAN": 0.91}]}]}